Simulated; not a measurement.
{"property": "nucleation of a metal on a surface: a small cluster, flat against heaped", "metal": "Sb", "atoms": 6, "substrate": "monolayer WS₂", "series": ["Sb clusters on monolayer WS₂, by the number of atoms", "Clusters of 6 atoms on monolayer WS₂, by the metal", "Clusters of 6 Sb atoms, by the substrate"], "slab": "It's one free-standing layer. Its cell has 48 atoms.", "method": "Plane-wave PAW DFT, with a dipole correction, a 2×2 k-mesh and 0.03 eV of Gaussian smearing, from which the energies are extrapolated to none. r²SCAN+rVV10 (cutoff 450 eV) chose the structures. PBEsol (420 eV) and rev-vdW-DF2 (420 eV) relaxed those again wherever they give a value, with no wider search. Each of these has its own lattice constant. HSE06+D3(BJ) (420 eV) gives single points on r²SCAN+rVV10's structures. In the DFT code each final energy had a search for lower electronic states with collinear spins, which doesn't try every magnetic order. There is no spin–orbit, zero-point or thermal term, and no vibrations were calculated. The free atom is in each method's lowest state, which needn't be the real atom's.", "search": "The learned potentials PET-MAD-S v1.6.0 and PET-OMat-S v1.0.0 (with D3) and a third one relaxed 506 random, grown and altered starts, and any that split or came within 4.3 Å of its periodic image was dropped. r²SCAN+rVV10 at 450 eV on a 1×1 k-mesh shifted off Γ began to relax 17 of their low structures, and went on with 8, of which 4 had the full settings. A potential also chose some of the relaxations' steps, but every structure here ends on DFT's own forces (at most 0.06 eV/Å, or 0.08 in the other relaxed methods).", "definitions": "A cluster is heaped if an atom sits on top of others, or stands over 1.2 Å above one and clearly further from the slab, so an upright one counts. Any other is called flat, and can be tilted, puckered or even three-dimensional. Either may be a saddle. One under which a bond of the slab has parted counts apart, as reacted. Reactions, alloying and defects weren't searched for. But for their difference, the energies are of the lower of flat and heaped, and a positive binding is a gain.", "known_errors": "This method missed our own marks against measurements. In r²SCAN+rVV10, dimers' binding on metals had a median error of 47% (0.09 eV; always guessing the measured median gives 34%), too strong in 6 of 14, with the right sign in 10 of 11 changes over 0.1 eV. Lone atoms' binding, nearly all on metals, had a median error of 26% (0.53 eV; always guessing the measured median gives 15%), too strong in 21 of 26, with the right sign in 48 of 62 changes over 0.1 eV. Whether the flat cluster of six is the lower gave the observed wetting in 50 of 59 pairs, and wrongly said 'wets' in 9 and 'does not wet' in 0, while guessing that metals alone are wetted gets 50. No nitride, silica or passivated face was among these. A search of twice the effort from another seed, on 25 random pairs of this sort, ended over 0.1 eV lower for 8 of 129 structures and as much higher for 1 (by at most 1.2 eV, or 11% of that one's binding against free atoms). It found 6 forms that the first hadn't, and missed 3. With a denser mesh (and a metal one layer thicker) or a wider sheet, the binding per atom of 12 clusters of four against free atoms moved by at most 0.09 eV (2%). Heaped less flat moved by at most 0.11 eV (10% of its mean size), but for one case whose new search missed the lowest heap, by 2.0 eV.", "note": "Its flat form's atoms differ in height by 1.1 Å, so that form isn't a level layer.", "energies_eV": {"heaped less flat, for the whole cluster (positive if flat is lower)": {"r²SCAN+rVV10": -1.92, "PBEsol": -1.91, "rev-vdW-DF2": -1.65, "HSE06+D3(BJ)": -1.87}, "binding per atom, against lone adatoms": {"r²SCAN+rVV10": 2.12, "PBEsol": 2.44, "rev-vdW-DF2": 2.23, "HSE06+D3(BJ)": 2.09}, "binding of the last atom, against a lone adatom": {"r²SCAN+rVV10": 2.58, "PBEsol": 2.99, "rev-vdW-DF2": 2.7}, "binding per atom, against free atoms": {"r²SCAN+rVV10": 2.36, "PBEsol": 2.64, "rev-vdW-DF2": 2.52, "HSE06+D3(BJ)": 2.55}, "binding against two clusters, of 4 and 2 atoms": {"r²SCAN+rVV10": 1.35, "PBEsol": 1.48, "rev-vdW-DF2": 1.17, "HSE06+D3(BJ)": 1.49}, "binding against two clusters, of 3 and 3 atoms": {"r²SCAN+rVV10": 2.59, "PBEsol": 2.91, "rev-vdW-DF2": 2.49}}, "agreement_on_the_sign": {"heaped less flat, for the whole cluster (positive if flat is lower)": "all 4 methods agree", "binding per atom, against lone adatoms": "all 4 methods agree"}, "structures_in_r²SCAN+rVV10": {"surface_cell_ang": [[12.68, 0.0], [6.34, 10.98]], "flat": {"shape": "three-dimensional", "raised_atoms": 0, "distances_between_neighbours_ang": [2.66, 2.66, 2.68, 2.95, 2.95, 2.95, 2.96], "each_atom's_nearest_in_the_slab_ang": ["S 3.40", "S 4.04", "S 4.44", "S 4.13", "S 3.52", "S 3.52"], "heights_over_the_clean_slab's_highest_atom_but_H_ang": [3.08, 3.85, 4.2, 3.92, 3.25, 3.27], "largest_move_of_a_slab_atom_but_H_ang": 0.01, "bader_charge_e": 0.18, "atoms'_Hirshfeld_moments_muB": [0.0, 0.4, 0.0, 0.4, -0.4, -0.4], "moment_of_the_cell_muB": 0.0, "highest_filled_and_lowest_empty_level_on_the_mesh_from_the_vacuum_eV": [-5.23, -4.06], "binding_within_the_cluster_lifted_off_and_frozen_eV": 11.2, "binding_of_that_frozen_cluster_to_the_slab_eV": 1.02, "distance_to_its_periodic_image_ang": 6.5, "atoms_from_its_middle_ang": ["Sb -1.23 0.12 -0.52", "Sb -1.54 -2.72 0.26", "Sb 1.20 -0.11 0.61", "Sb -1.02 2.94 0.33", "Sb 1.05 -2.90 -0.35", "Sb 1.54 2.67 -0.32"], "nearest_slab_atoms_ang": ["S -0.27 1.20 -3.60", "S 1.31 -1.55 -3.59", "S 1.31 3.94 -3.60", "S -1.86 -1.55 -3.60", "S -0.27 -4.30 -3.59", "S 2.90 1.19 -3.59"]}, "heaped": {"shape": "three-dimensional", "raised_atoms": 2, "distances_between_neighbours_ang": [2.85, 2.85, 2.87, 2.87, 2.87, 2.87, 2.88, 2.9, 2.9], "each_atom's_nearest_in_the_slab_ang": ["S 6.01", "S 3.72", "S 3.63", "S 6.02", "S 3.64", "S 3.72"], "heights_over_the_clean_slab's_highest_atom_but_H_ang": [5.86, 3.37, 3.38, 5.86, 3.38, 3.38], "largest_move_of_a_slab_atom_but_H_ang": 0.01, "bader_charge_e": 0.13, "atoms'_Hirshfeld_moments_muB": [0.0, 0.0, 0.0, 0.0, 0.0, 0.0], "moment_of_the_cell_muB": 0.0, "highest_filled_and_lowest_empty_level_on_the_mesh_from_the_vacuum_eV": [-5.37, -3.61], "binding_within_the_cluster_lifted_off_and_frozen_eV": 13.29, "binding_of_that_frozen_cluster_to_the_slab_eV": 0.84, "distance_to_its_periodic_image_ang": 8.7, "atoms_from_its_middle_ang": ["Sb 0.10 -1.44 1.66", "Sb -1.31 -1.55 -0.84", "Sb -1.53 1.34 -0.82", "Sb -0.11 1.44 1.66", "Sb 1.53 -1.34 -0.83", "Sb 1.31 1.55 -0.83"], "nearest_slab_atoms_ang": ["S -1.55 0.02 -4.20", "S 1.62 0.02 -4.20", "S 0.04 2.77 -4.21", "S 0.04 -2.73 -4.21", "S -3.13 2.77 -4.20", "S -3.13 -2.73 -4.20", "S 3.21 -2.73 -4.20", "S 3.21 2.77 -4.20"]}}, "states_in_HSE06+D3(BJ)": {"flat": {"moment_of_the_cell_muB": 0.0, "highest_filled_and_lowest_empty_level_on_the_mesh_from_the_vacuum_eV": [-5.36, -3.89]}, "heaped": {"moment_of_the_cell_muB": 0.0, "highest_filled_and_lowest_empty_level_on_the_mesh_from_the_vacuum_eV": [-5.56, -3.44]}, "clean slab": {"band_edges_from_the_vacuum_on_a_3x3_mesh_through_Gamma_eV": [-6.12, -3.79]}, "D3's_part_of_heaped_less_flat_which_can_jump_with_coordination_eV": 0.34}, "lone_adatom": {"binding_against_the_free_atom_eV": {"r²SCAN+rVV10": 0.23, "PBEsol": 0.2, "rev-vdW-DF2": 0.29, "HSE06+D3(BJ)": 0.45}, "in_r²SCAN+rVV10": {"each_atom's_nearest_in_the_slab_ang": ["S 3.62"], "heights_over_the_clean_slab's_highest_atom_but_H_ang": [3.13], "largest_move_of_a_slab_atom_but_H_ang": 0.01, "bader_charge_e": 0.07, "atoms'_Hirshfeld_moments_muB": [2.7], "moment_of_the_cell_muB": 3.0, "highest_filled_and_lowest_empty_level_on_the_mesh_from_the_vacuum_eV": [-5.51, -3.76]}}, "free_atom's_unpaired_electrons": {"r²SCAN+rVV10": 3.0, "PBEsol": 3.0, "rev-vdW-DF2": 3.0, "HSE06+D3(BJ)": 3.0}, "clean_slab_in_r²SCAN+rVV10": {"band_edges_from_the_vacuum_on_a_3x3_mesh_through_Gamma_eV": [-5.95, -3.98]}, "other_runs": "Those of the lone adatom, the clean slab and the other references are in this pair's record of two atoms, and each smaller cluster's in its own.", "run_times": ["relaxations with a learned potential, and not DFT, 5 runs (54 atoms): 1 to 26 s each on one shared H100.", "search for a cluster's structures on the learned potential PET-MAD-S v1.6.0 (54 atoms): 464 s on 8 vCPUs (AMD EPYC).", "search for a cluster's structures on the learned potential PET-OMat-S v1.0.0 (54 atoms): 376 s on 8 vCPUs (AMD EPYC).", "r²SCAN+rVV10 points of a first look at a cluster, in the DFT code, 9 runs (54 atoms): 59 to 661 s each on 8 vCPUs (AMD EPYC, AMD EPYC 9755, Intel Xeon).", "r²SCAN+rVV10 points of a first look at a cluster (first steps chosen on PET-MAD-S v1.6.0, corrected to them), in the DFT code, 6 runs (54 atoms): 70 to 412 s each on 8 vCPUs (AMD EPYC, AMD EPYC 9755, Intel Xeon).", "r²SCAN+rVV10 points of a first look at a cluster (first steps chosen on PET-OMat-S v1.0.0, corrected to them), in the DFT code, 2 runs (54 atoms): 78 to 261 s each on 8 vCPUs (AMD EPYC 9755).", "r²SCAN+rVV10 points that relax a cluster, in the DFT code, 3 runs (54 atoms): 46 to 1,214 s each on 8 vCPUs (AMD EPYC, AMD EPYC 9755).", "r²SCAN+rVV10 points that relax a cluster (first steps chosen on PET-MAD-S v1.6.0, corrected to them), in the DFT code, 2 runs (54 atoms): 62 to 587 s each on 8 vCPUs (AMD EPYC 9755, Intel Xeon).", "r²SCAN+rVV10 points that relax a cluster, with the search for lower states, in the DFT code, 2 runs (54 atoms): 371 to 510 s each on 16 vCPUs (AMD EPYC).", "r²SCAN+rVV10 points that relax a cluster, with the search for lower states (first steps chosen on PET-MAD-S v1.6.0, corrected to them), in the DFT code, 2 runs (54 atoms): 350 to 400 s each on 16 vCPUs (Intel Xeon).", "PBEsol points that relax a cluster, with the search for lower states, in the DFT code (54 atoms): 133 s on 16 vCPUs (AMD EPYC).", "rev-vdW-DF2 points that relax a cluster, with the search for lower states, in the DFT code (54 atoms): 228 s on 16 vCPUs (Intel Xeon).", "HSE06+D3(BJ) single point of a cluster on its slab, with the search for lower states, in the DFT code, 2 runs (54 atoms): 681 to 1,431 s each on 32 vCPUs (AMD EPYC).", "r²SCAN+rVV10 single points of a cluster lifted off its slab, with the search for lower states, in the DFT code, 2 runs (6 atoms): 149 to 180 s each on 8 vCPUs (AMD EPYC, Intel Xeon).", "PBEsol points that relax a cluster, with the search for lower states (first steps chosen on PET-MAD-S v1.6.0, corrected to them), in the DFT code (54 atoms): 66 s on 16 vCPUs (AMD EPYC).", "rev-vdW-DF2 points that relax a cluster, with the search for lower states (first steps chosen on PET-MAD-S v1.6.0, corrected to them), in the DFT code (54 atoms): 455 s on 16 vCPUs (Intel Xeon)."]}